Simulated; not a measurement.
{"material": "Pm-3m Ti₃AlN(111) on P6₃/m Ba₄Ta₂O₉(0001)", "family": "metals on semiconductors and insulators", "design": {"substrate": "Ba4Ta2O9", "film": "Ti3AlN", "fit": 1}, "method": "One abrupt interface between two stoichiometric slabs in vacuum, at 0 K, with the film strained to the substrate. Indices are on the axes of each space group's standard setting. Each crystal was relaxed beforehand in r²SCAN+rVV10 in VASP. The learned potential PET-MAD ranked its faces and endings, and with D3 chose the arrangement, and but for magnetic metals and some other magnets set the film's thinning and inner displacements and each slab's far face, which DFT holds as they are. r²SCAN+rVV10 in our DFT code (PAW, 480 eV, dipole correction) relaxed up to 6 Å on each side of the interface, and the same atoms of each slab alone, for up to three pairs of endings. The values are those of the pair with the highest work of separation less the cost of its two cuts, which is the potential's less what the bare slabs gain in DFT. Band edges are those of the unstrained bulk crystals in HSE06, plus any spin–orbit shift from r²SCAN in VASP, lined up by the atoms' potentials in each slab's middle, and followed to the interface along any field there.", "check_against_measurements": {"summary": "The barriers were compared with published measurements on 249 pairs, whatever face was measured and with a pair's two barriers related by its measured gap, and were 0.45 eV off for electrons and 0.53 for holes (root mean square), with the largest misses on wide gaps. Their differences between two substrates under one metal beat predicting none, though for electrons only narrowly without the gaps of over 5 eV, but those between two metals on one substrate didn't: they were 0.44 eV off against 0.38, though 70% of those measured at 0.2 eV or more had the right sign. The works were compared with those of 62 pairs, mostly from liquid drops on ceramics or glass and then raised by 28% (the median by which the solid metals' calculated surface energies exceed their liquids' measured surface tensions), and were 0.76 J/m² too high on average, most of all on nitrides, SiC and diamond, and their differences were worse than predicting none (1.04 against 0.54 J/m²). The dipole is unchecked. Where two metals' barriers were calculated to differ by 0.65 eV or more, the measured difference was typically a third of that, so a ranking of metals is the calculation's, and may not hold in real contacts. The 25 electron barriers that were calculated at 0.6 eV or less, with 1.5 eV or more for holes, were 0.5 eV too low on average. About a fifth of the library was added after this comparison: most of its magnets, ordered alloys and semimetals, every crystal of over 24 atoms, and those with Pr, Nd or a noble gas. Eleven electron barriers with those metals, seven of them Cr's, were then 0.77 eV off, or 0.43 without Cr on BN, which was 2.2 eV too low. Three more were stopped unfinished.", "properties": {"electron barrier": {"bar": "missed, with an error in a change of substrate of 0.63 eV, against a bar of 0.40 and 1.31 for predicting no change", "least_change_taken_as_resolved": "0.65 eV"}, "hole barrier": {"bar": "missed, with an error in a change of substrate of 0.80 eV, against a bar of 0.40 and 1.71 for predicting no change", "least_change_taken_as_resolved": "0.8 eV"}}, "failed": {"a barrier's change between two metals on one substrate": "an error of 0.44 eV, against a bar of 0.40 and 0.38 for predicting no change", "work of separation": "an error in a change of 1.04 J/m², against a bar of 0.45 and 0.54 for predicting no change"}}, "known_limit": "Against measurements of liquid metals on crystals with a gap, this method's works of separation did worse than predicting no change. They are those of ideal, clean faces, and can be many times the measured ones, above all on diamond, SiC and nitrides.", "warnings": ["Only those faces of Ba₄Ta₂O₉ that have small cells were tried, so it may have one of lower energy.", "Nothing tests how far the two crystals would react in time, or whether this interface could be grown. Other faces, endings or oxygen contents can give very different values."], "caution": "Some of these results are doubtful; see the notes after them.", "substrate": {"formula": "Ba4Ta2O9", "space_group": "P6_3/m", "lattice_lengths_A": [6.069, 6.069, 16.417], "face": "(0001)", "cells_in_the_ending": 2, "outer_planes_before_relaxing": "Ba, O₆ at 1.8 Å, Ba₂ at 2.2 Å, Ta₂ at 2.6 Å", "on_the_relaxed_bare_face": "each element's outermost atom lies at a depth of 0.0 Å for Ba, 1.3 Å for O and 2.3 Å for Ta", "hse06_gap_eV": 5.6, "r2scan_rvv10_gap_without_spin_orbit_coupling_eV": 4.56, "spin_orbit_coupling_included": true, "bare_ionisation_energy_eV": 4.29, "bare_electron_affinity_eV": -1.31}, "film": {"formula": "Ti3AlN", "space_group": "Pm-3m", "lattice_lengths_A": [4.11, 4.11, 4.11], "face": "(111)", "cells_in_the_ending": 1, "outer_planes_before_relaxing": "Ti₃Al, N at 1.2 Å, Ti₃Al at 2.4 Å", "on_the_relaxed_bare_face": "each element's outermost atom lies at a depth of 0.0 Å for Al, 0.2 Å for Ti and 1.3 Å for N", "note": "The lattice lengths are the unstrained crystal's, and the bare levels the strained film's.", "bare_work_function_eV": 4.62}, "fit": "2 cells of Ti₃AlN(111) on 2 of Ba₄Ta₂O₉(0001), with [10-1] along [11-20], in 63.8 Å² and 140 atoms; the film is strained by +4.4% and +4.4% in the plane and −3.7% along its normal", "values": {"electron_barrier_eV": 4.72, "hole_barrier_eV": 0.88, "work_of_separation_J_per_m2": 0.28, "shortest_distance_across_A": 3.34, "interface_dipole_eV": 1.21}, "standard_errors": {}, "definitions": {"electron_barrier_eV": "The substrate's conduction edge less the Fermi level.", "hole_barrier_eV": "The Fermi level less the substrate's valence edge.", "work_of_separation_J_per_m2": "The energy to part the interface into two relaxed slabs, with the film still strained.", "shortest_distance_across_A": "The shortest distance between an atom of the substrate and one of the film.", "interface_dipole_eV": "How far joining raises the film's levels against the substrate's, from where a common vacuum level puts them."}, "search": ["the learned potential PET-MAD, with D3's dispersion, relaxed 32 placings of 2 pairs of endings, and has a work of separation of 0.36 J/m² for this one", "Ba₄Ta₂O₉(0001) is made neutral by a partly filled outer plane, and ends, before relaxing and in 2 cells of its face, in Ba, O₆ at 1.8 Å, Ba₂ at 2.2 Å, Ta₂ at 2.6 Å", "Ti₃AlN ends, before relaxing and in one cell of its face, in Ti₃Al, N at 1.2 Å, Ti₃Al at 2.4 Å"], "other_endings": ["in the same DFT with Ti₃AlN ending in N, Ti₃Al at 1.2 Å, N at 2.4 Å, which ranks 0.03 J/m² behind: electron barrier 4.76 eV, hole barrier 0.84 eV, dipole +1.46 eV and work of separation 0.25 J/m², with a bare work function of 4.91 eV for Ti₃AlN and N–Ba nearest across (its joined cell's furthest atom, of N, moved 0.43 Å)"], "bonding": "shortest distance across 3.34 Å (Ti–Ba, the film's atom first); contacts within 1.17 times their covalent radii and 0.7 Å of both atoms' shortest: Ti–Ba 4.7 per nm² at 3.34–3.89 Å", "structure": {"cell_A": [[6.069, 0.0, 0.0], [0.0, 10.513, 0.0], [0.0, 0.0, 50.4]], "symbols": "Ba O O O O O O Ba Ba Ta Ta Ba O O O Ba O O O Ta Ta Ba Ba O O O O O O Ba Ba O O O O O O Ba Ba Ta Ta Ba O O O Ba O O O Ta Ta Ba Ba O O O O O O Ba Ba O O O O O O Ba Ba Ta Ta Ba O O O Ba O O O Ta Ta Ba Ba O O O O O O Ba N Ti Ti Ti Al N Ti Ti Ti Al N Ti Ti Ti Al N Ti Ti Ti Al N Ti Ti Ti Al N Ti Ti Ti Al N Ti Ti Ti Al N Ti Ti Ti Al N Ti Ti Ti Al N Ti Ti Ti Al", "substrate_atoms": 90, "positions_from_the_learned_potential_A": [[0.04, 10.47, 6.78], [4.8, 9.13, 8.26], [2.01, 10.03, 8.09], [2.61, 7.18, 8.29], [1.55, 4.03, 8.31], [4.76, 4.54, 8.34], [5.71, 1.76, 8.26], [3.03, 1.91, 8.74], [0.04, 6.81, 8.61], [3.09, 8.76, 9.1], [6.05, 3.47, 9.12], [6.07, 0.0, 10.69], [1.6, 8.31, 10.56], [3.35, 10.29, 10.6], [4.21, 7.77, 10.59], [3.04, 5.26, 10.44], [4.61, 2.93, 10.64], [0.26, 5.0, 10.6], [1.18, 2.47, 10.63], [3.03, 8.76, 12.09], [-0.0, 3.5, 12.09], [3.03, 1.75, 12.54], [-0.0, 7.01, 12.54], [2.62, 7.12, 12.93], [4.66, 9.22, 12.93], [1.82, 9.94, 12.93], [5.65, 1.86, 12.93], [1.63, 3.97, 12.93], [4.85, 4.69, 12.93], [0.0, 0.0, 14.71], [3.03, 5.26, 14.71], [3.45, 3.39, 16.48], [1.4, 1.29, 16.48], [4.25, 0.57, 16.48], [0.42, 8.65, 16.48], [4.44, 6.55, 16.48], [1.21, 5.83, 16.48], [3.03, 8.76, 16.88], [-0.0, 3.5, 16.88], [3.03, 1.75, 17.33], [-0.0, 7.01, 17.33], [0.0, 0.0, 18.81], [4.49, 2.26, 18.81], [2.74, 0.23, 18.81], [1.87, 2.76, 18.81], [3.03, 5.26, 18.81], [1.46, 7.52, 18.81], [5.78, 5.49, 18.81], [4.9, 8.02, 18.81], [3.03, 1.75, 20.3], [-0.0, 7.01, 20.3], [3.03, 8.76, 20.74], [-0.0, 3.5, 20.74], [1.4, 1.29, 21.14], [4.25, 0.57, 21.14], [3.45, 3.39, 21.14], [4.44, 6.55, 21.14], [1.21, 5.83, 21.14], [0.42, 8.65, 21.14], [0.0, 0.0, 22.92], [3.03, 5.26, 22.92], [4.66, 9.22, 24.69], [1.82, 9.94, 24.69], [2.62, 7.12, 24.69], [1.63, 3.97, 24.69], [4.85, 4.69, 24.69], [5.65, 1.86, 24.69], [3.03, 1.75, 25.09], [-0.0, 7.01, 25.09], [3.03, 8.76, 25.54], [0.0, 3.5, 25.55], [0.01, 0.01, 27.22], [1.57, 8.21, 26.99], [3.3, 10.26, 27.02], [4.22, 7.74, 27.0], [3.04, 5.26, 26.97], [4.63, 3.03, 27.05], [0.31, 5.03, 27.01], [1.17, 2.5, 27.01], [3.02, 8.74, 28.52], [0.04, 3.49, 28.52], [3.07, 1.57, 29.07], [6.07, 7.16, 28.94], [2.67, 7.02, 29.31], [4.6, 9.29, 29.33], [1.74, 9.82, 29.31], [5.65, 1.91, 29.34], [1.75, 3.88, 29.3], [5.01, 4.77, 29.45], [3.04, 5.19, 30.85], [0.75, 7.33, 43.62], [5.28, 8.22, 42.9], [3.78, 0.31, 42.89], [2.28, 8.22, 42.89], [0.74, 0.32, 42.88], [3.78, 9.08, 41.72], [2.26, 9.97, 40.58], [3.79, 7.33, 40.58], [5.3, 9.97, 40.58], [0.75, 7.33, 40.57], [0.75, 0.33, 39.44], [5.31, 1.21, 38.28], [0.76, 9.09, 38.29], [2.28, 1.18, 38.3], [3.8, 9.1, 38.29], [0.76, 7.35, 37.15], [5.32, 8.26, 36.0], [3.78, 0.34, 35.99], [2.3, 8.22, 36.02], [0.74, 0.33, 35.96], [3.79, 9.12, 34.86], [2.25, 9.95, 33.78], [3.8, 7.32, 33.89], [5.28, 9.98, 33.75], [0.77, 7.31, 33.61], [3.78, 2.08, 43.62], [2.25, 2.97, 42.9], [0.74, 5.56, 42.89], [5.31, 2.97, 42.89], [3.78, 5.58, 42.88], [0.75, 3.83, 41.72], [5.3, 4.71, 40.58], [0.75, 2.07, 40.58], [2.27, 4.71, 40.58], [3.78, 2.08, 40.57], [3.78, 5.58, 39.44], [2.26, 6.46, 38.32], [3.78, 3.83, 38.31], [5.3, 6.48, 38.3], [0.74, 3.83, 38.31], [3.78, 2.07, 37.16], [2.23, 2.91, 36.06], [0.76, 5.58, 36.06], [5.26, 2.96, 36.01], [3.81, 5.6, 36.04], [0.74, 3.81, 34.94], [5.35, 4.75, 33.85], [0.75, 2.12, 33.77], [2.3, 4.69, 33.97], [3.75, 2.12, 33.6]], "relaxed_positions_A": [[0.04, 10.47, 6.78], [4.8, 9.13, 8.26], [2.01, 10.03, 8.09], [2.61, 7.18, 8.29], [1.55, 4.03, 8.31], [4.76, 4.54, 8.34], [5.71, 1.76, 8.26], [3.03, 1.91, 8.74], [0.04, 6.81, 8.61], [3.09, 8.76, 9.1], [6.05, 3.47, 9.12], [6.07, 0.0, 10.69], [1.6, 8.31, 10.56], [3.35, 10.29, 10.6], [4.21, 7.77, 10.59], [3.04, 5.26, 10.44], [4.61, 2.93, 10.64], [0.26, 5.0, 10.6], [1.18, 2.47, 10.63], [3.03, 8.76, 12.09], [0.0, 3.5, 12.09], [3.03, 1.75, 12.54], [0.0, 7.01, 12.54], [2.62, 7.12, 12.93], [4.66, 9.22, 12.93], [1.82, 9.94, 12.93], [5.65, 1.86, 12.93], [1.63, 3.97, 12.93], [4.85, 4.69, 12.93], [0.0, 0.0, 14.71], [3.03, 5.26, 14.71], [3.45, 3.39, 16.48], [1.4, 1.29, 16.48], [4.25, 0.57, 16.48], [0.42, 8.65, 16.48], [4.44, 6.55, 16.48], [1.21, 5.83, 16.48], [3.03, 8.76, 16.88], [0.0, 3.5, 16.88], [3.03, 1.75, 17.33], [0.0, 7.01, 17.33], [0.0, 0.0, 18.81], [4.49, 2.26, 18.81], [2.74, 0.23, 18.81], [1.87, 2.76, 18.81], [3.03, 5.26, 18.81], [1.46, 7.52, 18.81], [5.78, 5.49, 18.81], [4.9, 8.02, 18.81], [3.03, 1.75, 20.3], [0.0, 7.01, 20.3], [3.03, 8.76, 20.74], [0.0, 3.5, 20.74], [1.4, 1.29, 21.14], [4.25, 0.57, 21.14], [3.45, 3.39, 21.14], [4.44, 6.55, 21.14], [1.21, 5.83, 21.14], [0.42, 8.65, 21.14], [0.0, 0.0, 22.92], [3.03, 5.26, 22.92], [4.66, 9.22, 24.69], [1.82, 9.94, 24.69], [2.62, 7.12, 24.69], [1.63, 3.97, 24.69], [4.85, 4.69, 24.69], [5.65, 1.86, 24.69], [3.03, 1.75, 25.09], [0.0, 7.01, 25.09], [3.03, 8.76, 25.52], [0.0, 3.5, 25.54], [0.01, 0.0, 27.15], [1.57, 8.21, 26.98], [3.29, 10.26, 27.03], [4.21, 7.75, 27.0], [3.02, 5.26, 26.91], [4.63, 3.04, 27.08], [0.31, 5.02, 27.01], [1.16, 2.47, 27.01], [3.01, 8.74, 28.5], [0.04, 3.48, 28.52], [3.08, 1.54, 29.04], [6.06, 7.19, 28.92], [2.66, 7.01, 29.29], [4.56, 9.29, 29.36], [1.7, 9.79, 29.3], [5.66, 1.92, 29.38], [1.79, 3.84, 29.26], [5.09, 4.78, 29.5], [3.04, 5.17, 30.76], [0.76, 7.35, 43.63], [5.29, 8.24, 42.91], [3.79, 0.32, 42.9], [2.29, 8.24, 42.9], [0.76, 0.34, 42.89], [3.79, 9.1, 41.74], [2.27, 9.98, 40.59], [3.8, 7.34, 40.59], [5.32, 9.98, 40.59], [0.76, 7.35, 40.58], [0.76, 0.34, 39.45], [5.36, 1.24, 38.26], [0.8, 9.11, 38.3], [2.32, 1.15, 38.33], [3.83, 9.11, 38.3], [0.79, 7.36, 37.15], [5.42, 8.3, 35.96], [3.76, 0.34, 36.0], [2.39, 8.17, 36.08], [0.74, 0.34, 35.91], [3.83, 9.11, 34.84], [2.22, 9.84, 33.81], [3.77, 7.33, 33.86], [5.18, 10.09, 33.7], [0.84, 7.29, 33.59], [3.79, 2.09, 43.63], [2.26, 2.98, 42.91], [0.75, 5.58, 42.9], [5.32, 2.98, 42.9], [3.79, 5.59, 42.89], [0.76, 3.84, 41.74], [5.31, 4.72, 40.59], [0.76, 2.09, 40.59], [2.28, 4.72, 40.59], [3.8, 2.09, 40.58], [3.8, 5.6, 39.45], [2.24, 6.44, 38.35], [3.75, 3.84, 38.31], [5.27, 6.54, 38.29], [0.73, 3.84, 38.32], [3.78, 2.08, 37.16], [2.16, 2.87, 36.1], [0.78, 5.58, 36.08], [5.2, 3.01, 35.96], [3.84, 5.61, 36.01], [0.73, 3.83, 34.9], [5.42, 4.84, 33.82], [0.79, 2.16, 33.76], [2.38, 4.61, 33.99], [3.73, 2.11, 33.61]], "largest_force_eV_per_A": 0.074}, "notes_on_the_results": {"warnings": ["Ba₄Ta₂O₉'s bare levels, and so the dipole, are those of its partly filled plane, and may be far from a real surface's. So may the line-up, where the crystals hardly bond."]}, "run_times": ["structure search with the learned potential PET-MAD and D3 (140 atoms): 307 s on 16 vCPUs (AMD EPYC).", "r²SCAN+rVV10 potentials and edges of a bulk crystal in our DFT code (30 atoms): 9 s on 16 vCPUs (AMD EPYC).", "HSE06 band edges of a bulk crystal in our DFT code (30 atoms): 21 s on 60 vCPUs (AMD EPYC).", "r²SCAN+rVV10 relaxation of a slab in our DFT code, 5 runs (50 to 140 atoms): 107 to 1,187 s each on 16 vCPUs (AMD EPYC, Intel Xeon).", "r²SCAN+rVV10 single point of a slab in our DFT code, 2 runs (140 atoms): 214 to 689 s each on 60 vCPUs (AMD EPYC, Intel Xeon).", "r²SCAN+rVV10 single point of a slab in our DFT code, 3 runs (50 to 90 atoms): 89 to 136 s each on 16 vCPUs (AMD EPYC, Intel Xeon)."]}